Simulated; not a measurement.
{"formula": "RbRe3Cl10", "space_group": "C2/m", "property": "Bader charges", "method": {"name": "r²SCAN+rVV10, with Bader's analysis of the density", "program": "our DFT code", "known_error": "In our tests on over 100 crystals, our DFT code's and VASP's mean charges of an element differed by 0.01 e in the median, and by about 0.3 e at most, in perchlorates, where our DFT code's match a calculation with all the electrons."}, "notes": ["Sites are numbered by element in the order of the structure's list, and are given only where an element's atoms differ by 0.05 e or more.", "A Bader charge is not an oxidation state: in a salt it's usually smaller, and in an alloy it also counts how the atoms share the space.", "Our own script averages the atoms' charges, and gives any maximum of the density on a bond between two like atoms of a non-metal or metalloid to those atoms.", "The values leave out spin–orbit coupling."], "caution": "The crystal's structure or ground state is in some doubt; see the notes after the results.", "values": {"mean_charges_e": {"Rb": 0.87, "Re": 1.34, "Cl": -0.49}, "charges_of_unlike_sites_e": {"Re1": 1.41, "Re2": 1.3, "Cl1": -0.5, "Cl2": -0.64, "Cl3": -0.44, "Cl4": -0.51, "Cl5": -0.46, "Cl6": -0.47, "Cl7": -0.46}, "mean_basin_volumes_Å3": {"Rb": 26.8, "Re": 13.3, "Cl": 28.1}}, "structure": {"cell": {"a": 13.946, "b": 10.45, "c": 9.67, "beta": 91.14}, "sites": [["Rb", "4g", 0, 0.2175, 0], ["Re", "4i", 0.2348, 0, 0.8217], ["Re", "8j", 0.2005, 0.3853, 0.3737], ["Cl", "4i", 0.0741, 0, 0.7513], ["Cl", "4i", 0.158, 0, 0.0542], ["Cl", "4i", 0.3581, 0, 0.4301], ["Cl", "4i", 0.371, 0, 0.9646], ["Cl", "8j", 0.0475, 0.3445, 0.3003], ["Cl", "8j", 0.1592, 0.1604, 0.4989], ["Cl", "8j", 0.2364, 0.2308, 0.8199]], "relaxed_in": "r²SCAN+rVV10", "starting_structure": "a guess, made by putting other elements into another crystal's structure, and relaxing or resizing it with learned potentials"}, "ground_state": {"method": "r²SCAN+rVV10", "program": "our DFT code", "energy_above_hull_meV_per_atom": 17, "magnetic_order": "none"}, "notes_on_the_results": {"notes": ["The remaining notes are on the crystal's structure and ground state.", "At its size, the gap in r²SCAN+rVV10 is typically 20 to 40% too narrow, by our tests, and can be under half the real one."]}, "run_times": {"this_property": ["Our DFT code, r²SCAN+rVV10 single point with Bader charges (28 atoms, 60 k-points): 35 s on 16 vCPUs (Intel Xeon)."]}}